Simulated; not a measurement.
{"material": "amorphous As₄₄Se₅₆", "family": "chalcogenide glasses", "design": {"Ge": 0, "As": 44, "Sb": 0, "Si": 0, "Ga": 0, "chalcogens": {"Se": 100}}, "nominal_atomic_percent": {"As": 44, "Se": 56.0}, "method": "One small cell of this glass, which a learned potential quenched from the melt. r²SCAN-D3 in the DFT code relaxed the atoms without spin, in a cell whose volume the potential had set, and HSE06 was run on the result. A gap lies between a cell's highest filled and lowest empty levels at Γ. The gap without tail states leaves about four orbitals per hundred atoms out of each band. The formation energy is from the elements' crystals, with no correction. The quench is many orders of magnitude faster than any real melt's, and the glass has no hydrogen or pores, so a deposited film may be denser or lighter. This composition may crystallise or unmix when it is really melted. In tests r²SCAN-D3 lowered the potential's resting cells by 20 to 75 meV/atom, so the potential's structures are approximate.", "check_against_measurements": "None of these values has been checked against measurements.", "atoms_in_the_cell": {"As": 36, "Se": 45}, "shows_crystalline_order": false, "formation_energy_ev_per_atom": -0.022, "r2scan_gap_ev": 1.176, "r2scan_gap_without_tail_states_ev": 1.623, "hse06_gap_ev": 1.601, "hse06_gap_without_tail_states_ev": 2.101, "relaxation": {"converged": true, "steps": 21, "energy_change_ev": -2.73, "largest_force_left_ev_per_angstrom": 0.041}, "structure_from_the_learned_potential": {"cubic_cell_side_angstrom": 13.463, "positions_angstrom": {"As": [[6.09, 5.482, 3.98], [4.861, 1.857, 9.95], [10.128, 12.386, 9.026], [11.306, 4.578, 12.176], [8.899, 1.354, 2.521], [0.567, 0.36, 9.362], [5.192, 10.218, 12.764], [3.515, 5.739, 6.198], [8.058, 7.665, 12.43], [5.79, 6.796, 12.94], [2.856, 2.65, 7.344], [7.929, 3.754, 10.936], [3.369, 8.284, 2.54], [7.415, 7.675, 9.961], [9.267, 0.36, 6.026], [0.063, 12.017, 13.243], [1.807, 1.175, 1.138], [12.164, 10.837, 4.044], [13.216, 5.606, 9.517], [7.95, 10.288, 7.457], [9.396, 5.666, 2.053], [1.114, 5.903, 0.574], [3.072, 11.442, 4.555], [6.096, 4.318, 12.677], [12.012, 2.503, 1.74], [4.274, 3.41, 1.744], [5.323, 7.906, 4.135], [13.428, 5.024, 7.046], [6.436, 10.987, 2.856], [4.045, 12.926, 10.159], [13.047, 2.718, 12.02], [0.536, 8.581, 12.086], [10.366, 12.936, 12.994], [10.85, 3.367, 5.72], [0.553, 10.811, 7.118], [9.806, 8.537, 4.424]], "Se": [[5.111, 1.75, 7.556], [12.134, 8.661, 5.092], [7.841, 12.758, 7.823], [3.981, 1.063, 2.171], [2.377, 7.032, 12.333], [12.039, 1.162, 10.488], [7.521, 0.653, 4.388], [11.181, 5.648, 6.446], [0.759, 2.744, 2.641], [8.469, 5.519, 4.274], [13.438, 11.484, 9.404], [12.712, 12.403, 5.834], [2.714, 11.844, 6.933], [13.08, 7.785, 0.709], [5.886, 5.423, 6.356], [7.611, 9.927, 13.117], [4.456, 11.05, 1.487], [11.516, 4.661, 2.718], [6.669, 3.411, 1.339], [3.141, 4.827, 8.4], [11.131, 0.783, 3.286], [6.683, 9.922, 9.493], [1.039, 3.777, 10.422], [10.207, 7.955, 2.105], [11.453, 10.901, 0.361], [2.065, 0.329, 11.265], [9.744, 10.94, 4.095], [5.414, 12.536, 12.074], [10.198, 10.102, 8.246], [6.888, 8.618, 2.523], [3.789, 3.517, 12.822], [7.119, 1.514, 10.695], [10.954, 4.866, 9.835], [5.244, 6.842, 10.605], [12.878, 2.684, 6.892], [9.49, 3.111, 12.662], [9.165, 2.482, 7.217], [2.929, 3.637, 5.146], [2.023, 9.263, 4.295], [9.152, 11.926, 11.166], [5.369, 10.819, 5.042], [0.83, 12.613, 1.99], [1.823, 10.399, 12.949], [2.363, 6.096, 2.683], [8.372, 13.058, 0.917]]}}, "structure_relaxed_by_dft": {"cubic_cell_side_angstrom": 13.463, "positions_angstrom": {"As": [[6.136, 4.87, 4.235], [4.979, 1.762, 9.85], [10.725, 12.131, 9.134], [11.363, 4.404, 12.137], [8.748, 1.422, 2.3], [0.677, 0.271, 9.097], [4.957, 10.435, 13.04], [4.473, 6.247, 7.076], [7.955, 7.879, 12.194], [5.75, 6.751, 12.572], [2.878, 3.264, 7.586], [7.956, 3.804, 10.821], [3.128, 7.882, 2.562], [7.25, 7.956, 9.76], [9.284, 0.305, 5.735], [0.251, 12.068, 0.064], [1.852, 1.376, 1.295], [12.235, 10.479, 3.991], [13.111, 5.87, 9.588], [8.263, 10.363, 7.214], [9.388, 5.643, 1.737], [0.9, 5.719, 0.308], [3.075, 11.029, 4.932], [5.831, 4.313, 12.074], [11.987, 2.722, 1.703], [4.187, 3.911, 1.836], [5.011, 7.18, 4.145], [13.191, 5.492, 7.03], [6.48, 10.544, 3.128], [4.252, 12.857, 10.224], [13.155, 2.648, 11.772], [0.683, 8.616, 11.822], [10.476, 12.984, 13.007], [10.948, 3.501, 5.581], [0.336, 10.373, 7.251], [9.73, 8.324, 4.388]], "Se": [[4.652, 1.601, 7.456], [12.065, 8.337, 5.092], [8.081, 12.743, 7.603], [3.856, 1.594, 2.574], [2.419, 7.047, 12.489], [12.15, 1.275, 10.049], [7.438, 0.632, 4.189], [10.794, 5.679, 6.66], [0.591, 2.74, 2.862], [8.555, 5.134, 3.941], [13.29, 11.418, 9.467], [13.069, 12.034, 5.719], [2.698, 10.95, 7.351], [12.503, 7.448, 13.0], [6.615, 5.207, 6.588], [7.368, 10.007, 13.147], [4.486, 11.087, 1.901], [11.628, 4.991, 2.453], [6.467, 3.774, 0.847], [3.897, 4.924, 9.049], [10.973, 1.083, 3.204], [6.797, 10.209, 9.148], [1.045, 4.055, 10.458], [10.016, 7.966, 2.006], [11.567, 11.153, 0.66], [2.131, 0.354, 10.992], [9.813, 10.746, 4.103], [5.095, 12.795, 12.458], [10.412, 9.908, 8.258], [6.74, 8.131, 2.834], [2.933, 3.887, 13.323], [7.339, 1.538, 10.223], [10.93, 4.962, 9.858], [4.962, 7.656, 10.449], [13.106, 3.125, 6.695], [9.445, 2.939, 12.482], [9.379, 2.334, 7.026], [3.12, 4.774, 5.692], [2.086, 8.853, 4.54], [9.64, 11.582, 11.164], [5.44, 10.608, 5.313], [1.12, 12.687, 2.213], [1.562, 10.076, 0.103], [1.457, 6.194, 2.649], [8.423, 12.972, 0.809]]}}, "run_times": ["a learned potential's quench at 0.5 K/ps in LAMMPS, 4 melts to a run, 4 runs (400 atoms): 6,730 to 6,791 s each on 4 vCPUs (AMD EPYC).", "a learned potential's quench of 6 small cells in LAMMPS (82 atoms): 247 s on 4 vCPUs (AMD EPYC).", "r²SCAN-D3 relaxation, 6 runs (81 to 82 atoms): 128 to 366 s each on 16 vCPUs (AMD EPYC, Intel Xeon).", "r²SCAN-D3 single point, 6 runs (81 to 82 atoms): 9 to 23 s each on 16 vCPUs (AMD EPYC, Intel Xeon).", "HSE06 single point, 6 runs (81 to 82 atoms): 33 to 43 s each on 16 vCPUs (AMD EPYC)."]}